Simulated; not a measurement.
{"material": "P4/mmm TiAl(101) on F-43m BAs(110)", "family": "metals on semiconductors and insulators", "design": {"substrate": "BAs", "film": "TiAl", "fit": 1}, "method": "One abrupt interface between two stoichiometric slabs in vacuum, at 0 K, with the film strained to the substrate. Indices are on the axes of each space group's standard setting. Each crystal was relaxed beforehand in r²SCAN+rVV10 in VASP. The learned potential PET-MAD ranked its faces and endings, and with D3 chose the arrangement, and but for magnetic metals and some other magnets set the film's thinning and inner displacements and each slab's far face, which DFT holds as they are. r²SCAN+rVV10 in our DFT code (PAW, 480 eV, dipole correction) relaxed up to 6 Å on each side of the interface, and the same atoms of each slab alone, for up to three pairs of endings. The values are those of the pair with the highest work of separation less the cost of its two cuts, which is the potential's less what the bare slabs gain in DFT. Band edges are those of the unstrained bulk crystals in HSE06, plus any spin–orbit shift from r²SCAN in VASP, lined up by the atoms' potentials in each slab's middle, and followed to the interface along any field there.", "check_against_measurements": {"summary": "The barriers were compared with published measurements on 249 pairs, whatever face was measured and with a pair's two barriers related by its measured gap, and were 0.45 eV off for electrons and 0.53 for holes (root mean square), with the largest misses on wide gaps. Their differences between two substrates under one metal beat predicting none, though for electrons only narrowly without the gaps of over 5 eV, but those between two metals on one substrate didn't: they were 0.44 eV off against 0.38, though 70% of those measured at 0.2 eV or more had the right sign. The works were compared with those of 62 pairs, mostly from liquid drops on ceramics or glass and then raised by 28% (the median by which the solid metals' calculated surface energies exceed their liquids' measured surface tensions), and were 0.76 J/m² too high on average, most of all on nitrides, SiC and diamond, and their differences were worse than predicting none (1.04 against 0.54 J/m²). The dipole is unchecked. Where two metals' barriers were calculated to differ by 0.65 eV or more, the measured difference was typically a third of that, so a ranking of metals is the calculation's, and may not hold in real contacts. The 25 electron barriers that were calculated at 0.6 eV or less, with 1.5 eV or more for holes, were 0.5 eV too low on average. About a fifth of the library was added after this comparison: most of its magnets, ordered alloys and semimetals, every crystal of over 24 atoms, and those with Pr, Nd or a noble gas. Eleven electron barriers with those metals, seven of them Cr's, were then 0.77 eV off, or 0.43 without Cr on BN, which was 2.2 eV too low. Three more were stopped unfinished.", "properties": {"electron barrier": {"bar": "missed, with an error in a change of substrate of 0.63 eV, against a bar of 0.40 and 1.31 for predicting no change", "least_change_taken_as_resolved": "0.65 eV"}, "hole barrier": {"bar": "missed, with an error in a change of substrate of 0.80 eV, against a bar of 0.40 and 1.71 for predicting no change", "least_change_taken_as_resolved": "0.8 eV"}}, "failed": {"a barrier's change between two metals on one substrate": "an error of 0.44 eV, against a bar of 0.40 and 0.38 for predicting no change", "work of separation": "an error in a change of 1.04 J/m², against a bar of 0.45 and 0.54 for predicting no change"}}, "known_limit": "Against measurements of liquid metals on crystals with a gap, this method's works of separation did worse than predicting no change. They are those of ideal, clean faces, and can be many times the measured ones, above all on diamond, SiC and nitrides. Our DFT code often warns that a k-mesh, which is shifted off Γ, lacks the crystal's symmetry. For 107 bulk crystals with that warning, the HSE06 gaps were within 0.1 eV of VASP's. Its effect on the slabs is untested.", "warnings": ["Nothing tests how far the two crystals would react in time, or whether this interface could be grown. Other faces, endings or oxygen contents can give very different values."], "caution": "Some of these results are doubtful; see the notes after them.", "substrate": {"formula": "BAs", "space_group": "F-43m", "lattice_lengths_A": [4.78, 4.78, 4.78], "face": "(110)", "cells_in_the_ending": 1, "outer_planes_before_relaxing": "BAs, BAs at 1.7 Å", "on_the_relaxed_bare_face": "each element's outermost atom lies at a depth of 0.0 Å for As and 0.5 Å for B", "hse06_gap_eV": 1.75, "r2scan_rvv10_gap_without_spin_orbit_coupling_eV": 1.34, "spin_orbit_coupling_included": true, "bare_ionisation_energy_eV": 5.45, "bare_electron_affinity_eV": 3.69}, "film": {"formula": "TiAl", "space_group": "P4/mmm", "lattice_lengths_A": [2.806, 2.806, 4.061], "face": "(101)", "cells_in_the_ending": 1, "outer_planes_before_relaxing": "TiAl, TiAl at 2.3 Å", "on_the_relaxed_bare_face": "each element's outermost atom lies at a depth of 0.0 Å for Al and 0.1 Å for Ti", "note": "The lattice lengths are the unstrained crystal's, and the bare levels the strained film's.", "bare_work_function_eV": 4.41}, "fit": "6 cells of TiAl(101) on 5 of BAs(110), with [010] along [1-11], in 80.8 Å² and 200 atoms; the film is strained by −1.2% and −1.7% in the plane and +0.7% along its normal", "values": {"electron_barrier_eV": 1.11, "hole_barrier_eV": 0.64, "work_of_separation_J_per_m2": 2.68, "shortest_distance_across_A": 2.23, "interface_dipole_eV": -0.39}, "standard_errors": {}, "definitions": {"electron_barrier_eV": "The substrate's conduction edge less the Fermi level.", "hole_barrier_eV": "The Fermi level less the substrate's valence edge.", "work_of_separation_J_per_m2": "The energy to part the interface into two relaxed slabs, with the film still strained.", "shortest_distance_across_A": "The shortest distance between an atom of the substrate and one of the film.", "interface_dipole_eV": "How far joining raises the film's levels against the substrate's, from where a common vacuum level puts them."}, "search": ["the learned potential PET-MAD, with D3's dispersion, relaxed 32 placings, and has a work of separation of 2.88 J/m² for this one", "BAs ends, before relaxing and in one cell of its face, in BAs, BAs at 1.7 Å", "TiAl ends, before relaxing and in one cell of its face, in TiAl, TiAl at 2.3 Å", "TiAl's (101) is (111) on the fcc-like axes that are often used for it"], "other_endings": [], "bonding": "shortest distance across 2.23 Å (Al–B, the film's atom first); contacts within 1.17 times their covalent radii and 0.7 Å of both atoms' shortest: Al–B 3.7 per nm² at 2.23–2.39 Å, Ti–B 8.7 per nm² at 2.30–2.80 Å, Al–As 5.0 per nm² at 2.44–2.63 Å, Ti–As 11.1 per nm² at 2.58–3.01 Å", "structure": {"cell_A": [[-6.761, 4.78, 0.0], [-3.38, -9.561, 0.0], [0.0, 0.0, 48.0]], "symbols": "B As B As B As B As B As B As B As B As B As B As B As B As B As B As B As B As B As B As B As B As B As B As B As B As B As B As B As B As B As B As B As B As B As B As B As B As B As B As B As B As B As B As B As B As B As B As B As B As B As B As B As B As B As B As B As B As B As B As B As B As B As B As B As B As B As B As B As B As B As B As Ti Al Ti Al Ti Al Ti Al Ti Al Ti Al Ti Al Ti Al Ti Al Ti Al Ti Al Ti Al Ti Al Ti Al Ti Al Ti Al Ti Al Ti Al Ti Al Ti Al Ti Al Ti Al Ti Al Ti Al Ti Al Ti Al Ti Al Ti Al Ti Al Ti Al", "substrate_atoms": 140, "positions_from_the_learned_potential_A": [[-5.07, -2.66, 7.78], [-6.76, -3.66, 7.25], [-6.76, -0.0, 9.08], [-5.07, -1.17, 9.1], [-5.07, -2.4, 10.8], [-6.76, -3.59, 10.78], [-6.76, -4.78, 12.47], [-5.07, -1.2, 12.47], [-5.07, -2.39, 14.16], [-6.76, -3.59, 14.16], [-6.76, -4.78, 15.85], [-5.07, -1.2, 15.85], [-5.07, -2.39, 17.54], [-6.76, -3.59, 17.54], [-6.76, -0.0, 19.23], [-5.07, -1.2, 19.23], [-5.07, -2.39, 20.92], [-6.76, -3.59, 20.92], [-6.76, -4.78, 22.61], [-5.07, -1.2, 22.61], [-5.07, -2.39, 24.3], [-6.76, -3.59, 24.3], [-6.76, -4.79, 26.0], [-5.07, -1.19, 25.95], [-5.1, -2.43, 27.58], [-6.77, -3.6, 27.72], [-6.75, -4.73, 29.47], [-5.1, -1.23, 29.2], [-5.07, 2.12, 7.78], [-6.76, 1.12, 7.25], [-6.76, 4.78, 9.08], [-8.45, -5.95, 9.1], [-5.07, 2.38, 10.8], [-6.76, 1.19, 10.78], [-6.76, -0.0, 12.47], [-5.07, 3.59, 12.47], [-5.07, 2.39, 14.16], [-6.76, 1.2, 14.16], [-6.76, -0.0, 15.85], [-5.07, 3.59, 15.85], [-5.07, 2.39, 17.54], [-6.76, 1.2, 17.54], [-6.76, 4.78, 19.23], [-5.07, 3.59, 19.23], [-5.07, 2.39, 20.92], [-6.76, 1.2, 20.92], [-6.76, -0.0, 22.61], [-5.07, 3.59, 22.61], [-5.07, 2.39, 24.3], [-6.76, 1.2, 24.3], [-6.75, -0.01, 25.97], [-8.44, -5.96, 25.98], [-5.05, 2.39, 27.65], [-6.73, 1.21, 27.62], [-6.71, 0.11, 29.3], [-5.06, 3.56, 29.36], [-1.69, -2.66, 7.78], [-3.38, -3.66, 7.25], [-3.38, -0.0, 9.08], [-1.69, -1.17, 9.1], [-1.69, -2.4, 10.8], [-3.38, -3.59, 10.78], [-3.38, -4.78, 12.47], [-1.69, -1.2, 12.47], [-1.69, -2.39, 14.16], [-3.38, -3.59, 14.16], [-3.38, -4.78, 15.85], [-1.69, -1.2, 15.85], [-1.69, -2.39, 17.54], [-3.38, -3.59, 17.54], [-3.38, -0.0, 19.23], [-1.69, -1.2, 19.23], [-1.69, -2.39, 20.92], [-3.38, -3.59, 20.92], [-3.38, -4.78, 22.61], [-1.69, -1.2, 22.61], [-1.69, -2.39, 24.3], [-3.38, -3.59, 24.3], [-3.39, -4.8, 25.98], [-1.68, -1.17, 25.96], [-1.68, -2.44, 27.55], [-3.39, -3.57, 27.63], [-3.33, -4.61, 29.37], [-1.73, -1.36, 29.26], [-5.07, -7.44, 7.78], [-3.38, 1.12, 7.25], [-6.76, -4.79, 9.08], [-5.07, -5.95, 9.1], [-5.07, -7.18, 10.8], [-3.38, 1.19, 10.78], [-3.38, -0.0, 12.47], [-5.07, -5.98, 12.47], [-5.07, -7.17, 14.16], [-3.38, 1.2, 14.16], [-3.38, -0.0, 15.85], [-5.07, -5.98, 15.85], [-5.07, -7.17, 17.54], [-3.38, 1.2, 17.54], [-6.76, -4.78, 19.23], [-5.07, -5.98, 19.23], [-5.07, -7.17, 20.92], [-3.38, 1.2, 20.92], [-3.38, -0.0, 22.61], [-5.07, -5.98, 22.61], [-5.07, -7.17, 24.3], [-3.38, 1.2, 24.3], [-3.38, 0.01, 26.0], [-5.08, -5.99, 25.99], [-5.06, -7.18, 27.67], [-3.37, 1.19, 27.74], [-3.38, -0.12, 29.35], [-4.99, -5.97, 29.37], [-8.45, -2.66, 7.78], [-3.38, -8.44, 7.25], [-3.38, -4.79, 9.08], [-8.45, -1.17, 9.1], [-8.45, -2.4, 10.8], [-3.38, -8.37, 10.78], [0.0, 0.0, 12.47], [-8.45, -1.2, 12.47], [-8.45, -2.39, 14.16], [-3.38, -8.37, 14.16], [0.0, 0.0, 15.85], [-8.45, -1.2, 15.85], [-8.45, -2.39, 17.54], [-3.38, -8.37, 17.54], [-3.38, -4.78, 19.23], [-8.45, -1.2, 19.23], [-8.45, -2.39, 20.92], [-3.38, -8.37, 20.92], [0.0, 0.0, 22.61], [-8.45, -1.2, 22.61], [-8.45, -2.39, 24.3], [-3.38, -8.37, 24.3], [-10.13, -4.77, 26.02], [-8.45, -1.2, 25.99], [-8.46, -2.41, 27.68], [-3.4, -8.38, 27.77], [-0.08, -0.0, 29.51], [-8.41, -1.06, 29.29], [-6.26, 3.84, 40.62], [-2.03, -2.12, 40.75], [-1.41, -3.63, 38.32], [-1.13, -0.84, 38.35], [-7.26, 2.44, 36.02], [-3.6, -9.11, 36.02], [-6.31, 3.72, 33.76], [-2.14, -2.25, 33.68], [-1.54, -3.71, 31.15], [-1.11, -0.91, 31.62], [-6.83, -1.73, 40.62], [-9.36, -2.92, 40.75], [-8.74, -4.43, 38.32], [-8.45, -1.64, 38.35], [-7.82, -3.13, 36.02], [-7.54, -0.34, 36.02], [-6.93, -1.87, 33.74], [-9.49, -3.05, 33.75], [-8.82, -4.52, 31.46], [-8.61, -1.83, 31.58], [-1.76, 0.66, 40.62], [-4.29, -0.53, 40.75], [-3.66, -2.04, 38.32], [-3.38, 0.75, 38.35], [-2.75, -0.74, 36.02], [-5.85, -7.52, 36.02], [-1.85, 0.55, 33.7], [-4.38, -0.65, 33.67], [-3.7, -2.01, 31.24], [-3.48, 0.71, 31.41], [-2.32, -4.92, 40.62], [-4.85, -6.1, 40.75], [-4.23, -7.61, 38.32], [-3.95, -4.83, 38.35], [-3.31, -6.32, 36.02], [-3.03, -3.53, 36.02], [-2.39, -5.01, 33.69], [-4.93, -6.23, 33.71], [-4.35, -7.71, 31.35], [-4.0, -4.85, 31.52], [-4.01, 2.25, 40.62], [-6.54, 1.07, 40.75], [-5.92, -0.44, 38.32], [-5.64, 2.35, 38.35], [-5.0, 0.85, 36.02], [-8.1, -5.92, 36.02], [-4.1, 2.13, 33.71], [-6.67, 0.95, 33.71], [-6.14, -0.53, 31.43], [-5.74, 2.18, 31.47], [-4.57, -3.33, 40.62], [-7.1, -4.51, 40.75], [-6.48, -6.02, 38.32], [-6.2, -3.23, 38.35], [-5.57, -4.73, 36.02], [-5.29, -1.94, 36.02], [-4.67, -3.42, 33.67], [-7.18, -4.63, 33.73], [-6.61, -6.07, 31.44], [-6.3, -3.34, 31.38]], "relaxed_positions_A": [[-5.07, -2.66, 7.78], [-6.76, -3.66, 7.25], [-6.76, -0.0, 9.08], [-5.07, -1.17, 9.1], [-5.07, -2.4, 10.8], [-6.76, -3.59, 10.78], [-6.76, -4.78, 12.47], [-5.07, -1.2, 12.47], [-5.07, -2.39, 14.16], [-6.76, -3.59, 14.16], [-6.76, -4.78, 15.85], [-5.07, -1.2, 15.85], [-5.07, -2.39, 17.54], [-6.76, -3.59, 17.54], [-6.76, 0.0, 19.23], [-5.07, -1.2, 19.23], [-5.07, -2.39, 20.92], [-6.76, -3.59, 20.92], [-6.76, -4.78, 22.61], [-5.07, -1.2, 22.61], [-5.07, -2.39, 24.3], [-6.76, -3.59, 24.3], [-6.76, -4.79, 26.01], [-5.08, -1.19, 25.96], [-5.1, -2.42, 27.59], [-6.77, -3.61, 27.73], [-6.74, -4.73, 29.5], [-5.11, -1.22, 29.21], [-5.07, 2.12, 7.78], [-6.76, 1.12, 7.25], [-6.76, 4.78, 9.08], [-8.45, -5.95, 9.1], [-5.07, 2.38, 10.8], [-6.76, 1.19, 10.78], [-6.76, 0.0, 12.47], [-5.07, 3.59, 12.47], [-5.07, 2.39, 14.16], [-6.76, 1.2, 14.16], [-6.76, 0.0, 15.85], [-5.07, 3.59, 15.85], [-5.07, 2.39, 17.54], [-6.76, 1.2, 17.54], [-6.76, 4.78, 19.23], [-5.07, 3.59, 19.23], [-5.07, 2.39, 20.92], [-6.76, 1.2, 20.92], [-6.76, 0.0, 22.61], [-5.07, 3.59, 22.61], [-5.07, 2.39, 24.3], [-6.76, 1.2, 24.3], [-6.75, -0.01, 25.98], [-8.44, -5.97, 25.99], [-5.05, 2.39, 27.66], [-6.73, 1.22, 27.63], [-6.72, 0.14, 29.32], [-5.07, 3.58, 29.37], [-1.69, -2.66, 7.78], [-3.38, -3.66, 7.25], [-3.38, -0.0, 9.08], [-1.69, -1.17, 9.1], [-1.69, -2.4, 10.8], [-3.38, -3.59, 10.78], [-3.38, -4.78, 12.47], [-1.69, -1.2, 12.47], [-1.69, -2.39, 14.16], [-3.38, -3.59, 14.16], [-3.38, -4.78, 15.85], [-1.69, -1.2, 15.85], [-1.69, -2.39, 17.54], [-3.38, -3.59, 17.54], [-3.38, 0.0, 19.23], [-1.69, -1.2, 19.23], [-1.69, -2.39, 20.92], [-3.38, -3.59, 20.92], [-3.38, -4.78, 22.61], [-1.69, -1.2, 22.61], [-1.69, -2.39, 24.3], [-3.38, -3.59, 24.3], [-3.39, -4.8, 25.99], [-1.68, -1.17, 25.97], [-1.68, -2.43, 27.56], [-3.39, -3.56, 27.64], [-3.32, -4.6, 29.39], [-1.73, -1.37, 29.28], [-5.07, -7.44, 7.78], [-3.38, 1.12, 7.25], [-6.76, -4.79, 9.08], [-5.07, -5.95, 9.1], [-5.07, -7.18, 10.8], [-3.38, 1.19, 10.78], [-3.38, 0.0, 12.47], [-5.07, -5.98, 12.47], [-5.07, -7.17, 14.16], [-3.38, 1.2, 14.16], [-3.38, 0.0, 15.85], [-5.07, -5.98, 15.85], [-5.07, -7.17, 17.54], [-3.38, 1.2, 17.54], [-6.76, -4.78, 19.23], [-5.07, -5.98, 19.23], [-5.07, -7.17, 20.92], [-3.38, 1.2, 20.92], [-3.38, 0.0, 22.61], [-5.07, -5.98, 22.61], [-5.07, -7.17, 24.3], [-3.38, 1.2, 24.3], [-3.38, 0.01, 26.01], [-5.08, -5.99, 25.99], [-5.06, -7.18, 27.68], [-3.36, 1.19, 27.75], [-3.39, -0.13, 29.37], [-4.96, -6.0, 29.39], [-8.45, -2.66, 7.78], [-3.38, -8.44, 7.25], [-3.38, -4.79, 9.08], [-8.45, -1.17, 9.1], [-8.45, -2.4, 10.8], [-3.38, -8.37, 10.78], [0.0, 0.0, 12.47], [-8.45, -1.2, 12.47], [-8.45, -2.39, 14.16], [-3.38, -8.37, 14.16], [0.0, 0.0, 15.85], [-8.45, -1.2, 15.85], [-8.45, -2.39, 17.54], [-3.38, -8.37, 17.54], [-3.38, -4.78, 19.23], [-8.45, -1.2, 19.23], [-8.45, -2.39, 20.92], [-3.38, -8.37, 20.92], [0.0, 0.0, 22.61], [-8.45, -1.2, 22.61], [-8.45, -2.39, 24.3], [-3.38, -8.37, 24.3], [-10.13, -4.77, 26.02], [-8.45, -1.21, 26.0], [-8.45, -2.41, 27.7], [-3.39, -8.38, 27.76], [-0.1, 0.04, 29.53], [-8.4, -1.05, 29.29], [-6.29, 3.87, 40.66], [-2.05, -2.09, 40.79], [-1.43, -3.6, 38.36], [-1.15, -0.82, 38.39], [-7.28, 2.47, 36.06], [-3.62, -9.08, 36.06], [-6.34, 3.76, 33.79], [-2.16, -2.23, 33.71], [-1.54, -3.68, 31.21], [-1.14, -0.89, 31.64], [-6.85, -1.71, 40.66], [-9.38, -2.89, 40.79], [-8.76, -4.4, 38.36], [-8.48, -1.61, 38.39], [-7.84, -3.11, 36.06], [-7.56, -0.32, 36.06], [-6.95, -1.87, 33.76], [-9.5, -3.03, 33.79], [-8.84, -4.49, 31.5], [-8.61, -1.82, 31.6], [-1.78, 0.68, 40.66], [-4.31, -0.5, 40.79], [-3.69, -2.01, 38.36], [-3.4, 0.78, 38.39], [-2.77, -0.72, 36.06], [-5.87, -7.49, 36.06], [-1.87, 0.56, 33.74], [-4.4, -0.63, 33.69], [-3.71, -2.01, 31.28], [-3.48, 0.74, 31.43], [-2.34, -4.89, 40.66], [-4.87, -6.08, 40.79], [-4.25, -7.59, 38.36], [-3.97, -4.8, 38.39], [-3.34, -6.29, 36.06], [-3.05, -3.51, 36.06], [-2.42, -5.01, 33.71], [-4.96, -6.2, 33.75], [-4.36, -7.67, 31.44], [-4.0, -4.82, 31.53], [-4.03, 2.28, 40.66], [-6.56, 1.09, 40.79], [-5.94, -0.42, 38.36], [-5.66, 2.37, 38.39], [-5.03, 0.88, 36.06], [-8.12, -5.9, 36.06], [-4.12, 2.15, 33.74], [-6.68, 0.97, 33.74], [-6.16, -0.51, 31.46], [-5.75, 2.2, 31.51], [-4.59, -3.3, 40.66], [-7.12, -4.48, 40.79], [-6.5, -5.99, 38.36], [-6.22, -3.21, 38.39], [-5.59, -4.7, 36.06], [-5.31, -1.91, 36.06], [-4.7, -3.41, 33.69], [-7.21, -4.61, 33.75], [-6.62, -6.05, 31.46], [-6.31, -3.32, 31.39]], "largest_force_eV_per_A": 0.014}, "notes_on_the_results": {"warnings": ["Alone, the slab of BAs has states deep in its gap, as a face that isn't fully reconstructed does. Its bare levels, the dipole and the work may therefore be far from a real surface's, and so may the line-up where the crystals hardly bond."]}, "run_times": ["structure search with the learned potential PET-MAD and D3 (200 atoms): 620 s on 16 vCPUs (AMD EPYC).", "r²SCAN+rVV10 potentials and edges of a bulk crystal in our DFT code (2 atoms): 4 s on 16 vCPUs (AMD EPYC).", "HSE06 band edges of a bulk crystal in our DFT code (2 atoms): 8 s on 16 vCPUs (Intel Xeon).", "r²SCAN+rVV10 relaxation of a slab in our DFT code, 3 runs (60 to 200 atoms): 36 to 435 s each on 16 vCPUs (AMD EPYC, Intel Xeon).", "r²SCAN+rVV10 single point of a slab in our DFT code, 3 runs (60 to 200 atoms): 39 to 444 s each on 16 vCPUs (AMD EPYC)."]}